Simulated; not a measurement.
{"formula": "Nb10Ga6C", "space_group": "P-31m", "property": "orbital make-up of the electronic states", "method": {"name": "r²SCAN, with Löwdin's projections of the states", "program": "our DFT code", "known_error": "In our tests on 61 crystals, our DFT code and VASP agreed within 0.05 eV on a centre and 1 point on a share nine times in ten, but another choice of orbitals often changes a share by 10 to 60% of itself, and typically moves a centre by 0.1 eV, or by 0.3 for an early metal's d and 0.7 for a metal's p."}, "notes": ["Our DFT code projects the states on free atoms' orbitals, made orthogonal by Löwdin's method, and our own script averages over energy, so counts and shares are approximate.", "A shell's centre is the mean energy of the middle 80% of its filled states, over all its element's atoms, and its marks are the means around their 10% and 90% points. Its count includes its share of the bonds, so a formally empty shell has one too.", "Energies are from the Fermi level, and states are counted down to −17 eV. A shell may have gaps between its marks, so its centre is a mean and needn't be a level. Weight in a distant band can pull a mark far out, and the centre too.", "Densities of states are of both spins, and are converged to about 5%, except beside narrow peaks and in dips. Those at the Fermi level are averaged over about 0.1 eV, so beside a steep edge they take in its tail.", "The rest of the states lies in shells that aren't named, such as most elements' outer s, or in no orbital, as between the atoms. Most metals' empty p shells aren't projected on, so their neighbours' counts and shares take in part of that weight."], "values": {"filled_shells": {"Nb 4d": {"electrons_per_atom": 4.2, "centre_eV": -2.09, "lower_mark_eV": -5.4, "upper_mark_eV": -0.5}, "Ga 4s": {"electrons_per_atom": 1.0, "centre_eV": -6.82, "lower_mark_eV": -8.3, "upper_mark_eV": -3.3}, "Ga 4p": {"electrons_per_atom": 2.3, "centre_eV": -2.48, "lower_mark_eV": -5.6, "upper_mark_eV": -0.7}, "C 2p": {"electrons_per_atom": 3.2, "centre_eV": -3.89, "lower_mark_eV": -5.0, "upper_mark_eV": -2.1}}, "states_at_the_fermi_level_per_eV_per_atom": 0.61, "mean_states_per_eV_per_atom_in_ranges_from_the_fermi_level": {"−1.5 to 0 eV": 0.8, "−0.3 to 0 eV": 0.71, "0 to 0.3 eV": 0.41, "0 to 1.5 eV": 0.45}, "shares_at_the_fermi_level_percent": {"Nb 4d": 83, "Ga 4p": 11, "Ga 4s": 1, "C 2p": 1, "the rest": 4}, "states_at_the_fermi_level_per_eV_per_atom_of_its_element": {"Nb 4d": 0.87, "Ga 4s": 0.021, "Ga 4p": 0.19, "C 2p": 0.053}}, "structure": {"cell": {"a": 7.742, "c": 5.271}, "sites": [["Nb", "2c", "1/3", "2/3", 0], ["Nb", "2d", "1/3", "2/3", 0.5], ["Nb", "6k", 0.2364, 0, 0.2473], ["Ga", "6k", 0.4004, 0, 0.7462], ["C", "1a", 0, 0, 0]], "relaxed_in": "r²SCAN", "starting_structure": "a guess, made by putting other elements into another crystal's structure, and relaxing or resizing it with learned potentials"}, "ground_state": {"method": "r²SCAN", "program": "our DFT code", "energy_above_hull_meV_per_atom": 0, "magnetic_order": "none"}, "notes_on_the_results": {"notes": ["Within 1.5 eV of the Fermi level the density of states, per eV and atom and averaged over about 0.1 eV, is highest (1.05) at −1.35 eV. Within 1.5 eV of the Fermi level it is lowest (0.28) at +0.65 eV."]}, "run_times": {"this_property": ["Our DFT code, r²SCAN single point with density of states (17 atoms, 252 k-points, 1,300-point k-mesh for the density of states): 41 s on 16 vCPUs (AMD EPYC)."]}}